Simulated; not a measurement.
{"material": "P6₃/mmc Tb(10-10) on C2/c Ba₂ZnO₃(001)", "family": "metals on semiconductors and insulators", "design": {"substrate": "Ba2ZnO3", "film": "Tb", "fit": 1}, "method": "One abrupt interface between two stoichiometric slabs in vacuum, at 0 K, with the film strained to the substrate. Each crystal was relaxed beforehand in r²SCAN+rVV10 in VASP. The learned potential PET-MAD ranked its faces and endings, and with D3 chose the arrangement, and but for a ferromagnet set the film's thinning and inner displacements and each slab's far face, which DFT holds as they are. r²SCAN+rVV10 in our DFT code (PAW, 480 eV, dipole correction) relaxed up to 6 Å on each side of the interface, and the same atoms of each slab alone, for up to three pairs of endings. The values are those of the pair with the highest work of separation less what its two cuts cost in the potential. Band edges are those of the unstrained bulk crystals in HSE06, plus any spin–orbit shift from r²SCAN in VASP, lined up by the atoms' potentials in each slab's middle, and followed to the interface along any field there.", "check_against_measurements": {"summary": "The barriers were compared with published measurements on 249 pairs, whatever face was measured and with a pair's two barriers related by its measured gap, and were 0.45 eV off for electrons and 0.53 for holes (root mean square), with the largest misses on wide gaps. Their differences between two substrates under one metal beat predicting none, though for electrons only narrowly without the gaps of over 5 eV, but those between two metals on one substrate didn't: they were 0.44 eV off against 0.38, though 70% of those measured at 0.2 eV or more had the right sign. The works were compared with those of 62 pairs, mostly from liquid drops on ceramics or glass and then raised by 28% (the median by which the solid metals' calculated surface energies exceed their liquids' measured surface tensions), and were 0.76 J/m² too high on average, most of all on nitrides, SiC and diamond, and their differences were worse than predicting none (1.04 against 0.54 J/m²). The dipole is unchecked. Where two metals' barriers were calculated to differ by 0.65 eV or more, the measured difference was typically a third of that, so a ranking of metals is the calculation's, and may not hold in real contacts. The 25 electron barriers that were calculated at 0.6 eV or less, with 1.5 eV or more for holes, were 0.5 eV too low on average. About a fifth of the library was added after this comparison: most of its magnets, ordered alloys and semimetals, every crystal of over 24 atoms, and those with Pr, Nd or a noble gas. Eleven electron barriers with those metals, seven of them Cr's, were then 0.77 eV off, or 0.43 without Cr on BN, which was 2.2 eV too low. Three more were stopped unfinished.", "properties": {"electron barrier": {"bar": "missed, with an error in a change of substrate of 0.63 eV, against a bar of 0.40 and 1.31 for predicting no change", "least_change_taken_as_resolved": "0.65 eV"}, "hole barrier": {"bar": "missed, with an error in a change of substrate of 0.80 eV, against a bar of 0.40 and 1.71 for predicting no change", "least_change_taken_as_resolved": "0.8 eV"}}, "failed": {"a barrier's change between two metals on one substrate": "an error of 0.44 eV, against a bar of 0.40 and 0.38 for predicting no change", "work of separation": "an error in a change of 1.04 J/m², against a bar of 0.45 and 0.54 for predicting no change"}}, "known_limit": "Against measurements of liquid metals on crystals with a gap, this method's works of separation did worse than predicting no change. They are those of ideal, clean faces, and can be many times the measured ones, above all on diamond, SiC and nitrides. Where our DFT code holds a lanthanide's 4f shell in the core, it uses pslibrary's PAW files with an added f projector. That projector was set by agreement with VASP, so a repeat in VASP isn't wholly independent. Our DFT code often warns that a k-mesh, which is shifted off Γ, lacks the crystal's symmetry. For 107 bulk crystals with that warning, the HSE06 gaps were within 0.1 eV of VASP's. Its effect on the slabs is untested.", "warnings": ["The 4f electrons of Tb are held in the core, as for a trivalent atom.", "Nothing tests whether the two crystals would react, or whether this interface could be grown. Other faces, endings or oxygen contents can give very different values."], "caution": "Some of these results are doubtful; see the notes after them.", "substrate": {"formula": "Ba2ZnO3", "space_group": "C2/c", "lattice_lengths_A": [5.803, 11.328, 12.557], "face": "(001)", "cells_in_the_ending": 1, "outer_planes_before_relaxing": "O, Ba at 0.5 Å, BaO at 1.4 Å, Zn at 1.6 Å", "hse06_gap_eV": 4.47, "spin_orbit_coupling_included": true, "bare_ionisation_energy_eV": 5.21, "bare_electron_affinity_eV": 0.74}, "film": {"formula": "Tb", "space_group": "P6_3/mmc", "lattice_lengths_A": [3.636, 3.636, 5.632], "face": "(10-10)", "cells_in_the_ending": 1, "outer_planes_before_relaxing": "Tb, Tb at 1.0 Å", "bare_work_function_eV": 3.31}, "fit": "3 cells of Tb(10-10) on 2 of Ba₂ZnO₃(001), with [0001] along [100], in 65.7 Å² and 96 atoms; the film is strained by +3.9% and +3.0% in the plane and −2.3% along its normal", "values": {"electron_barrier_eV": 0.51, "hole_barrier_eV": 3.96, "work_of_separation_J_per_m2": 1.44, "shortest_distance_across_A": 2.15, "interface_dipole_eV": 2.06}, "standard_errors": {}, "definitions": {"electron_barrier_eV": "The substrate's conduction edge less the Fermi level.", "hole_barrier_eV": "The Fermi level less the substrate's valence edge.", "work_of_separation_J_per_m2": "The energy to part the interface into two relaxed slabs, with the film still strained.", "shortest_distance_across_A": "The shortest distance between an atom of the substrate and one of the film.", "interface_dipole_eV": "How far joining raises the film's levels against the substrate's, from where a common vacuum level puts them."}, "search": ["the learned potential PET-MAD, with D3's dispersion, relaxed 32 placings, and has a work of separation of 1.43 J/m² for this one", "Ba₂ZnO₃ ends, before relaxing and in one cell of its face, in O, Ba at 0.5 Å, BaO at 1.4 Å, Zn at 1.6 Å", "Tb ends, before relaxing and in one cell of its face, in Tb, Tb at 1.0 Å", "the potential has no spin, and was given Y in place of Tb"], "other_endings": [], "bonding": "shortest distance across 2.15 Å (Tb–O, the film's atom first); contacts within 1.17 times their covalent radii and 0.7 Å of both atoms' shortest: Tb–O 4.6 per nm² at 2.15–2.28 Å, Tb–Ba 4.6 per nm² at 3.77–4.08 Å", "structure": {"cell_A": [[5.803, 0.0, 0.0], [0.0, 11.328, 0.0], [0.0, 0.0, 43.2]], "symbols": "O Ba O Ba Zn O O Zn Ba O Ba O O Ba O Ba Zn O O Zn Ba O Ba O O Ba O Ba Zn O O Zn Ba O Ba O O Ba O Ba Zn O O Zn Ba O Ba O O Ba O Ba Zn O O Zn Ba O Ba O O Ba O Ba Zn O O Zn Ba O Ba O Tb Tb Tb Tb Tb Tb Tb Tb Tb Tb Tb Tb Tb Tb Tb Tb Tb Tb Tb Tb Tb Tb Tb Tb", "substrate_atoms": 72, "positions_from_the_learned_potential_A": [[0.7, 4.36, 6.76], [3.18, 4.28, 7.08], [2.92, 1.95, 7.92], [0.33, 2.32, 8.14], [3.25, 0.02, 8.09], [4.91, 11.28, 9.22], [4.86, 4.57, 9.25], [0.7, 11.31, 10.34], [3.59, 2.31, 10.52], [0.96, 1.92, 10.74], [0.69, 4.48, 11.44], [3.44, 4.55, 11.98], [3.75, 1.12, 12.84], [0.7, 1.18, 13.35], [0.4, 3.73, 14.08], [3.6, 3.34, 14.32], [0.69, 5.64, 14.46], [2.33, 5.63, 15.54], [2.33, 1.08, 15.54], [3.97, 5.64, 16.63], [1.06, 3.34, 16.76], [4.26, 3.73, 17.01], [3.96, 1.18, 17.73], [0.92, 1.12, 18.25], [1.23, 4.55, 19.11], [3.96, 4.46, 19.59], [3.63, 1.91, 20.46], [1.05, 2.29, 20.51], [3.98, 11.32, 20.73], [5.6, 0.09, 21.89], [5.59, 4.54, 21.83], [1.43, 0.03, 22.96], [4.32, 2.22, 23.1], [1.63, 1.87, 23.71], [1.45, 4.47, 23.84], [4.17, 4.43, 24.45], [3.61, 10.02, 6.76], [0.28, 9.94, 7.08], [0.01, 7.61, 7.92], [3.23, 7.99, 8.14], [0.35, 5.69, 8.09], [2.01, 5.61, 9.22], [1.96, 10.24, 9.25], [3.6, 5.65, 10.34], [0.68, 7.97, 10.52], [3.86, 7.58, 10.74], [3.59, 10.14, 11.44], [0.54, 10.21, 11.98], [0.85, 6.78, 12.84], [3.6, 6.84, 13.35], [3.3, 9.39, 14.08], [0.7, 9.0, 14.32], [3.59, 11.31, 14.46], [5.23, 11.3, 15.54], [5.23, 6.74, 15.54], [1.07, 11.31, 16.63], [3.96, 9.0, 16.76], [1.36, 9.39, 17.01], [1.06, 6.84, 17.73], [3.82, 6.78, 18.25], [4.13, 10.21, 19.11], [1.09, 10.12, 19.57], [0.84, 7.58, 20.37], [3.98, 7.95, 20.49], [1.05, 5.64, 20.72], [2.67, 5.62, 21.88], [2.69, 10.28, 21.85], [4.36, 5.71, 22.95], [1.45, 7.92, 22.93], [4.71, 7.6, 23.02], [4.35, 9.91, 23.92], [1.22, 10.06, 24.41], [4.33, 2.12, 36.44], [1.43, 0.23, 35.47], [4.33, 4.01, 33.48], [1.43, 2.12, 32.5], [4.32, 2.11, 30.4], [1.43, 0.22, 29.44], [4.34, 4.09, 26.57], [1.48, 1.69, 25.95], [4.33, 5.9, 36.44], [1.43, 4.0, 35.47], [4.33, 7.79, 33.48], [1.43, 5.9, 32.5], [4.33, 5.84, 30.11], [1.43, 3.68, 29.2], [4.33, 7.95, 27.51], [1.44, 6.08, 27.25], [4.33, 9.67, 36.44], [1.43, 7.78, 35.47], [4.33, 0.24, 33.48], [1.43, 9.68, 32.5], [4.33, 9.73, 30.44], [1.43, 7.98, 29.63], [4.34, 0.4, 27.46], [1.42, 9.67, 26.47]], "relaxed_positions_A": [[0.7, 4.36, 6.76], [3.18, 4.28, 7.08], [2.92, 1.95, 7.92], [0.33, 2.32, 8.14], [3.25, 0.02, 8.09], [4.91, 11.28, 9.22], [4.86, 4.57, 9.25], [0.7, 11.31, 10.34], [3.59, 2.31, 10.52], [0.96, 1.92, 10.74], [0.69, 4.48, 11.44], [3.44, 4.55, 11.98], [3.75, 1.12, 12.84], [0.7, 1.18, 13.35], [0.4, 3.73, 14.08], [3.6, 3.34, 14.32], [0.69, 5.64, 14.46], [2.33, 5.63, 15.54], [2.33, 1.08, 15.54], [3.97, 5.64, 16.63], [1.06, 3.34, 16.76], [4.26, 3.73, 17.01], [3.96, 1.18, 17.73], [0.92, 1.12, 18.25], [1.23, 4.55, 19.11], [3.97, 4.48, 19.65], [3.64, 1.93, 20.37], [1.06, 2.32, 20.58], [3.98, 11.35, 20.74], [5.63, 0.12, 21.81], [5.61, 4.56, 21.83], [1.41, 0.04, 22.97], [4.31, 2.26, 23.08], [1.63, 1.9, 23.65], [1.42, 4.54, 23.94], [4.21, 4.43, 24.47], [3.61, 10.02, 6.76], [0.28, 9.94, 7.08], [0.01, 7.61, 7.92], [3.23, 7.99, 8.14], [0.35, 5.69, 8.09], [2.01, 5.61, 9.22], [1.96, 10.24, 9.25], [3.6, 5.65, 10.34], [0.68, 7.97, 10.52], [3.86, 7.58, 10.74], [3.59, 10.14, 11.44], [0.54, 10.21, 11.98], [0.85, 6.78, 12.84], [3.6, 6.84, 13.35], [3.3, 9.39, 14.08], [0.7, 9.0, 14.32], [3.59, 11.31, 14.46], [5.23, 11.3, 15.54], [5.23, 6.74, 15.54], [1.07, 11.31, 16.63], [3.96, 9.0, 16.76], [1.36, 9.39, 17.01], [1.06, 6.84, 17.73], [3.82, 6.78, 18.25], [4.13, 10.21, 19.11], [1.09, 10.15, 19.63], [0.86, 7.58, 20.31], [3.98, 7.97, 20.52], [1.06, 5.66, 20.73], [2.69, 5.61, 21.87], [2.69, 10.32, 21.84], [4.35, 5.72, 22.99], [1.44, 7.95, 22.95], [4.73, 7.61, 22.95], [4.33, 9.91, 23.96], [1.22, 10.06, 24.4], [4.33, 2.16, 36.34], [1.43, 0.26, 35.37], [4.34, 4.05, 33.38], [1.43, 2.16, 32.4], [4.34, 2.16, 30.3], [1.42, 0.26, 29.42], [4.34, 4.04, 26.61], [1.47, 1.6, 25.91], [4.33, 5.93, 36.34], [1.43, 4.04, 35.37], [4.34, 7.82, 33.38], [1.43, 5.94, 32.4], [4.32, 5.83, 30.04], [1.44, 3.63, 29.11], [4.32, 7.9, 27.51], [1.44, 6.13, 27.37], [4.33, 9.71, 36.34], [1.43, 7.82, 35.37], [4.34, 0.27, 33.38], [1.43, 9.71, 32.4], [4.31, 9.75, 30.38], [1.41, 8.1, 29.64], [4.32, 0.34, 27.46], [1.41, 9.61, 26.5]], "largest_force_eV_per_A": 0.063}, "notes_on_the_results": {"warnings": ["The interface has rearranged, moving an atom of Tb in Tb by 1.2 Å. The work includes that, and another search could end elsewhere."]}, "run_times": ["structure search with the learned potential PET-MAD and D3 (96 atoms): 148 s on 16 vCPUs (AMD EPYC).", "r²SCAN+rVV10 potentials and edges of a bulk crystal in our DFT code (24 atoms): 14 s on 16 vCPUs (AMD EPYC).", "HSE06 band edges of a bulk crystal in our DFT code (24 atoms): 9 s on 60 vCPUs (AMD EPYC).", "r²SCAN+rVV10 relaxation of a slab in our DFT code (96 atoms): 714 s on 16 vCPUs (AMD EPYC).", "r²SCAN+rVV10 single point of a slab in our DFT code, 3 runs (24 to 96 atoms): 99 to 424 s each on 16 vCPUs (AMD EPYC, Intel Xeon).", "r²SCAN+rVV10 relaxation of a slab in our DFT code, 2 runs (24 to 72 atoms): 37 to 66 s each on 16 vCPUs (AMD EPYC)."]}